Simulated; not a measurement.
{"series": "Thermal ALD on NiSi(111) with SiCl4 and then H2", "what_changes": "the metal's precursor", "about": "These values are gathered from the members' own records, and the series may have further members that aren't given here. A pair of members is compared in the methods that have both. The methods disagree on it if two put it in opposite orders, each by more than any stated margin, and it's otherwise too close to tell if one is within that margin. Signs are counted likewise. A percentage is null where the mean size is within the margin. Agreement between methods doesn't show that they're right.", "quantities": [{"quantity": "the lowest temperature at which the precursor by itself goes on depositing its metal, or a carbide, nitride, oxide or phosphide of it, in K", "methods_and_checks": ["Our own mean-field simulations of thermal ALD on one face of the film, every 25 °C from 50 to 650 °C, with rate constants from plane-wave DFT: rev-vdW-DF2's structures and vibrations, and each functional's single points. Doses are 10 Pa of the precursor for 2 s and 100 Pa of each co-reactant for 10 s. optB88-vdW is close kin to rev-vdW-DF2, and RPBE has no dispersion, which can give a molecule a false barrier to landing. The model has only the film's own surface and buries free carbon only where a quantity says so, so it can miss the decomposition that ends a real window. It assumes that by-products never return, so that an uphill cycle can run, that a dose of Si or B limits itself, and that just one layer of a compound film can react in a cycle, and mixes freely. It also assumes that H and a co-reactant's own species don't crowd the precursor's, though in DFT's layers they do. Many windows rest on that, so a note gives rev-vdW-DF2's value with shared crowding where it differs. Each cycle has its own list of steps, whose choice can change a carbon-bearing precursor's growth hundreds of times, and decide whether there is any. A full layer can jam, since a step's products need their whole size in it, which can give a false lack of growth. Growth can be very sensitive to those sizes: making one residue 7% smaller cut one cycle's a hundredfold, and giving fragments that differ only in H their own sizes, in place of one, moved some onsets by over 200 K, in several functionals alike. Growth counts as the film's where it's near its composition, the precursor doesn't go on depositing with its residues, and no one foreign solid stays favoured, with over one atom a nm² of its foreign elements on the face, through all the doses (in unlimited growth, the precursor's) of the last cycle, or of most of the last ones where they swing. One usually is after some dose, so a real film may be impure. Growth doesn't count as self-limited where a longer dose of the precursor, or of a co-reactant with Al or Zn, was found to raise the deposit steeply, to several layers. All four functionals put every checked deposition from a halide, a carbonyl or RuO4 too far uphill, by about half of its enthalpy's mean size, so a lack of growth, or etching, may be false even where they agree. This model missed our pass mark against published processes (70% of each outcome right, and temperatures within 50 K, better than guessing their median and 75% in order). So did an earlier version, whose cases guided its changes. It ran at its own doses, on flat faces, and is fitted to no case, but wasn't built blind to any. Growth counted, self-limited or not, at any temperature that the paper tried, unless one foreign solid stayed favoured. The figures are rev-vdW-DF2's. Its new cases are too few for a pass. Of 6 processes that grew the metal, it grew it in 3, but all of those are just old cases with one more dose. In 6 that grew an oxide or a nitride, it grew no metal, but nothing else either. For 7 precursors, its temperatures of decomposition were a mean 219 K from the published ones (42% of the absolute temperature; +162 K with its sign), or 120 K (23%; +40 K) if their carbon can become graphite, against 85 K for guessing their median. Many of the published ones are only upper bounds, and one is disputed. On the old cases, which are no test of the changes, it grew the metal in 19 of the 24 that did (RPBE in 4, and rev-vdW-DF2 in 2 if every adsorbate crowds every other), and wrongly in 3 of the 11 that didn't. It was off by 78 K (16%; +58 K) in 18 lowest reported temperatures of growth, against 47 K for guessing, and by 267 K (50%; +255 K) in 8 of decomposition, or 126 K (24%; +37 K) with graphite, against 86 K. Temperatures outside 50 to 650 °C count as those ends, and without graphite 9 of the 15 precursors didn't decompose below 650 °C. Most of the processes that grew the metal burn the ligands of Ru, Rh or Ir, and none confirms the model's growth from a chloride, or of a silicide or an aluminide. The model also missed our pass mark on published processes for Co, Cu, Ni, Pt, W and four nitrides, with no silicide or aluminide among them. They were listed beforehand, but the model was then changed after runs on closely related cycles, and a few weren't calculated. In rev-vdW-DF2 it grew the metal in 13 of 15 that did (7 if every adsorbate crowds every other, and 4 in RPBE), though two of those were only a Cu precursor's own decomposition. The count stayed at 13 until more of nitrogen's steps were added, which made it 14, but that came after these results had been seen, so the gain is no test. It grew the metal in just 2 of 12 more that had been set aside as poorer tests. It grew a conducting nitride in 2 of 10 that did, and only from 450 °C. Of 28 that gave an oxide, another nitride or nothing, it wrongly grew the conductor in 11 (4 with that crowding), and nothing in 14. With O₂ or O₃ as the only co-reactant, all 12 processes of Co, Cu, Ni and W really gave oxides, but it gave the metal in 7. It was off by a mean 122 K (23% of the absolute temperature; +89 K with its sign) in 11 lowest reported temperatures of growth, most of all on the nitrides, against 79 K for guessing their median. In 11 temperatures of decomposition, many only bounds and none on Cu or Ni, it was off by 264 K (51%; +264 K), or 135 K (26%; +84 K) with graphite, against 66 K. Those figures count as 650 °C the 2 that didn't grow below that, and the 7 that didn't decompose (1 with graphite)."], "members": [{"member": "Ni(CH2CHCH2)2", "note": "With shared crowding, 673 K. Any metal from the precursor by itself grows at this compound face's rates, though it would soon cover the face, so such growth may be false. The precursor's carbon has no sink in the model's main runs, so any that stays shuts the face, and limits the growth by assumption. A lack of deposition by the precursor alone, or a window's upper end, is therefore no sign that it's stable. In the other limit, if its carbon can also become graphite with no barrier, which may be too easy, the precursor alone first goes on depositing at 325 °C in rev-vdW-DF2. Only bare C atoms and chains become graphite, so any other fragments can jam the face, and delay that by over 100 K.", "rev-vdW-DF2": 573.0, "RPBE": 648.0}, {"member": "Ni(CH2CHCH2)Cp", "note": "No temperature can be given in rev-vdW-DF2, r²SCAN+rVV10, optB88-vdW and RPBE. The precursor's carbon has no sink in the model's main runs, so any that stays shuts the face, and limits the growth by assumption. A lack of deposition by the precursor alone, or a window's upper end, is therefore no sign that it's stable. In the other limit, if its carbon can also become graphite with no barrier, which may be too easy, the precursor alone still stops up to 650 °C in rev-vdW-DF2. Other residues, or fragments that don't reach bare C, can still shut the face, so that is no sign of stability either."}, {"member": "Ni(CO)4", "note": "No temperature can be given in RPBE. Any metal from the precursor by itself grows at this compound face's rates, though it would soon cover the face, so such growth may be false. The precursor's carbon has no sink in the model's main runs, so any that stays shuts the face, and limits the growth by assumption. A lack of deposition by the precursor alone, or a window's upper end, is therefore no sign that it's stable. In the other limit, if its carbon can also become graphite with no barrier, which may be too easy, the precursor alone first goes on depositing at 250 °C in rev-vdW-DF2. Only bare C atoms and chains become graphite, so any other fragments can jam the face, and delay that by over 100 K.", "rev-vdW-DF2": 523.0, "r²SCAN+rVV10": 548.0, "optB88-vdW": 548.0}, {"member": "Ni(EtCp)2", "note": "No temperature can be given in RPBE. With shared crowding, none. Any metal from the precursor by itself grows at this compound face's rates, though it would soon cover the face, so such growth may be false. The precursor's carbon has no sink in the model's main runs, so any that stays shuts the face, and limits the growth by assumption. A lack of deposition by the precursor alone, or a window's upper end, is therefore no sign that it's stable. In the other limit, if its carbon can also become graphite with no barrier, which may be too easy, the precursor alone first goes on depositing at 325 °C in rev-vdW-DF2. Only bare C atoms and chains become graphite, so any other fragments can jam the face, and delay that by over 100 K.", "r²SCAN+rVV10": 698.0, "optB88-vdW": 573.0}, {"member": "Ni(Me-amd)2", "note": "With shared crowding, 448 K. Any metal from the precursor by itself grows at this compound face's rates, though it would soon cover the face, so such growth may be false. As the precursor lands, a ligand already lets go of much of its hold on the metal, so its binding includes that, and its first barriers aren't those of the whole molecule. Whether a search finds such a form is partly chance, and can make similar precursors' binding differ by over 2 eV. The precursor's carbon has no sink in the model's main runs, so any that stays shuts the face, and limits the growth by assumption. A lack of deposition by the precursor alone, or a window's upper end, is therefore no sign that it's stable. In the other limit, if its carbon can also become graphite with no barrier, which may be too easy, the precursor alone first goes on depositing at 150 °C in rev-vdW-DF2. Only bare C atoms and chains become graphite, so any other fragments can jam the face, and delay that by over 100 K.", "rev-vdW-DF2": 423.0, "r²SCAN+rVV10": 423.0, "optB88-vdW": 448.0, "RPBE": 523.0}, {"member": "Ni(PF3)4", "note": "None up to 923 K in rev-vdW-DF2, r²SCAN+rVV10, optB88-vdW and RPBE."}, {"member": "Ni(acac)2", "note": "No temperature can be given in rev-vdW-DF2, r²SCAN+rVV10 and RPBE. With shared crowding, 823 K. Any metal from the precursor by itself grows at this compound face's rates, though it would soon cover the face, so such growth may be false. The precursor's carbon has no sink in the model's main runs, so any that stays shuts the face, and limits the growth by assumption. A lack of deposition by the precursor alone, or a window's upper end, is therefore no sign that it's stable. In the other limit, if its carbon can also become graphite with no barrier, which may be too easy, the precursor alone still stops up to 650 °C in rev-vdW-DF2. Other residues, or fragments that don't reach bare C, can still shut the face, so that is no sign of stability either. Near or below the simulated amounts of O*, DFT's layers rebuild the face or react, so their saturation is unsure, and a real face may go on reacting.", "optB88-vdW": 923.0}, {"member": "Ni(dmap)2", "note": "No temperature can be given in rev-vdW-DF2, r²SCAN+rVV10, optB88-vdW and RPBE. As the precursor lands, a ligand already lets go of much of its hold on the metal, so its binding includes that, and its first barriers aren't those of the whole molecule. Whether a search finds such a form is partly chance, and can make similar precursors' binding differ by over 2 eV. The precursor's carbon has no sink in the model's main runs, so any that stays shuts the face, and limits the growth by assumption. A lack of deposition by the precursor alone, or a window's upper end, is therefore no sign that it's stable. In the other limit, if its carbon can also become graphite with no barrier, which may be too easy, the precursor alone still stops up to 650 °C in rev-vdW-DF2. Other residues, or fragments that don't reach bare C, can still shut the face, so that is no sign of stability either. Near or below the simulated amounts of O*, DFT's layers rebuild the face or react, so their saturation is unsure, and a real face may go on reacting."}, {"member": "Ni(iPr-amd)2", "note": "No temperature can be given in rev-vdW-DF2, r²SCAN+rVV10 and RPBE. With shared crowding, 648 K. Any metal from the precursor by itself grows at this compound face's rates, though it would soon cover the face, so such growth may be false. At 550 to 600 °C in optB88-vdW the deposit rises in step with the precursor's dose, though the precursor alone deposits almost nothing. That run has only the shared steps, and may crowd the precursor's own O, N or Si differently, so either result may be false. As the precursor lands, a ligand already lets go of much of its hold on the metal, so its binding includes that, and its first barriers aren't those of the whole molecule. Whether a search finds such a form is partly chance, and can make similar precursors' binding differ by over 2 eV. The precursor's carbon has no sink in the model's main runs, so any that stays shuts the face, and limits the growth by assumption. A lack of deposition by the precursor alone, or a window's upper end, is therefore no sign that it's stable. In the other limit, if its carbon can also become graphite with no barrier, which may be too easy, the precursor alone first goes on depositing at 375 °C in rev-vdW-DF2. Only bare C atoms and chains become graphite, so any other fragments can jam the face, and delay that by over 100 K.", "optB88-vdW": 748.0}, {"member": "Ni(iPr-dad)2", "note": "No temperature can be given in r²SCAN+rVV10 and RPBE. With shared crowding, 673 K. Any metal from the precursor by itself grows at this compound face's rates, though it would soon cover the face, so such growth may be false. The precursor's carbon has no sink in the model's main runs, so any that stays shuts the face, and limits the growth by assumption. A lack of deposition by the precursor alone, or a window's upper end, is therefore no sign that it's stable. In the other limit, if its carbon can also become graphite with no barrier, which may be too easy, the precursor alone first goes on depositing at 375 °C in rev-vdW-DF2. Only bare C atoms and chains become graphite, so any other fragments can jam the face, and delay that by over 100 K.", "rev-vdW-DF2": 873.0, "optB88-vdW": 873.0}, {"member": "Ni(tmeda)Cl2", "note": "No temperature can be given in r²SCAN+rVV10 and RPBE. With shared crowding, 898 K. Any metal from the precursor by itself grows at this compound face's rates, though it would soon cover the face, so such growth may be false. The precursor's carbon has no sink in the model's main runs, so any that stays shuts the face, and limits the growth by assumption. A lack of deposition by the precursor alone, or a window's upper end, is therefore no sign that it's stable. In the other limit, if its carbon can also become graphite with no barrier, which may be too easy, the precursor alone first goes on depositing at 650 °C in rev-vdW-DF2. Only bare C atoms and chains become graphite, so any other fragments can jam the face, and delay that by over 100 K. Each functional takes free Ni(tmeda)Cl2 at its own lowest spin, with 0 unpaired electrons in rev-vdW-DF2, but 2 in r²SCAN+rVV10 and 2 in RPBE. On the face they all began from rev-vdW-DF2's spin, so one that favours another may bind it too weakly, by up to several tenths of an eV.", "rev-vdW-DF2": 923.0, "optB88-vdW": 873.0}, {"member": "NiCl2", "note": "For this halide the functionals may err downhill. rev-vdW-DF2's enthalpy of NiCl2(g) → Ni(s) + Cl2(g) at 25 °C is 0.29 eV, 63% under CCSD(T)'s 0.78 (which uses the metal's measured sublimation), and optB88-vdW's is near it. So their growth, above all by the precursor alone, may be false or begin too cold. Any metal from the precursor by itself grows at this compound face's rates, though it would soon cover the face, so such growth may be false. In rev-vdW-DF2 NiCl2's dose is over 10,000 times its vapour pressure at 50 to 275 °C, so it would probably just condense there. The model doesn't let it, so any growth there may be false.", "rev-vdW-DF2": 473.0, "r²SCAN+rVV10": 923.0, "optB88-vdW": 498.0, "RPBE": 923.0}, {"member": "NiCp(NO)", "note": "No temperature can be given in rev-vdW-DF2, r²SCAN+rVV10, optB88-vdW and RPBE. With shared crowding, 823 K. The precursor's carbon has no sink in the model's main runs, so any that stays shuts the face, and limits the growth by assumption. A lack of deposition by the precursor alone, or a window's upper end, is therefore no sign that it's stable. In the other limit, if its carbon can also become graphite with no barrier, which may be too easy, the precursor alone still stops up to 650 °C in rev-vdW-DF2. Other residues, or fragments that don't reach bare C, can still shut the face, so that is no sign of stability either. Near or below the simulated amounts of N* and O*, DFT's layers rebuild the face or react, so their saturation is unsure, and a real face may go on reacting."}, {"member": "NiCp2", "note": "No temperature can be given in rev-vdW-DF2, r²SCAN+rVV10, optB88-vdW and RPBE. With shared crowding, 898 K. The precursor's carbon has no sink in the model's main runs, so any that stays shuts the face, and limits the growth by assumption. A lack of deposition by the precursor alone, or a window's upper end, is therefore no sign that it's stable. In the other limit, if its carbon can also become graphite with no barrier, which may be too easy, the precursor alone first goes on depositing at 525 °C in rev-vdW-DF2. Only bare C atoms and chains become graphite, so any other fragments can jam the face, and delay that by over 100 K."}]}, {"quantity": "the lowest temperature at which one dose of the precursor by itself leaves a C atom a nm² in broken ligands, in K", "methods_and_checks": ["Our own mean-field simulations of thermal ALD on one face of the film, every 25 °C from 50 to 650 °C, with rate constants from plane-wave DFT: rev-vdW-DF2's structures and vibrations, and each functional's single points. Doses are 10 Pa of the precursor for 2 s and 100 Pa of each co-reactant for 10 s. optB88-vdW is close kin to rev-vdW-DF2, and RPBE has no dispersion, which can give a molecule a false barrier to landing. The model has only the film's own surface and buries free carbon only where a quantity says so, so it can miss the decomposition that ends a real window. It assumes that by-products never return, so that an uphill cycle can run, that a dose of Si or B limits itself, and that just one layer of a compound film can react in a cycle, and mixes freely. It also assumes that H and a co-reactant's own species don't crowd the precursor's, though in DFT's layers they do. Many windows rest on that, so a note gives rev-vdW-DF2's value with shared crowding where it differs. Each cycle has its own list of steps, whose choice can change a carbon-bearing precursor's growth hundreds of times, and decide whether there is any. A full layer can jam, since a step's products need their whole size in it, which can give a false lack of growth. Growth can be very sensitive to those sizes: making one residue 7% smaller cut one cycle's a hundredfold, and giving fragments that differ only in H their own sizes, in place of one, moved some onsets by over 200 K, in several functionals alike. Growth counts as the film's where it's near its composition, the precursor doesn't go on depositing with its residues, and no one foreign solid stays favoured, with over one atom a nm² of its foreign elements on the face, through all the doses (in unlimited growth, the precursor's) of the last cycle, or of most of the last ones where they swing. One usually is after some dose, so a real film may be impure. Growth doesn't count as self-limited where a longer dose of the precursor, or of a co-reactant with Al or Zn, was found to raise the deposit steeply, to several layers. All four functionals put every checked deposition from a halide, a carbonyl or RuO4 too far uphill, by about half of its enthalpy's mean size, so a lack of growth, or etching, may be false even where they agree. This model missed our pass mark against published processes (70% of each outcome right, and temperatures within 50 K, better than guessing their median and 75% in order). So did an earlier version, whose cases guided its changes. It ran at its own doses, on flat faces, and is fitted to no case, but wasn't built blind to any. Growth counted, self-limited or not, at any temperature that the paper tried, unless one foreign solid stayed favoured. The figures are rev-vdW-DF2's. Its new cases are too few for a pass. Of 6 processes that grew the metal, it grew it in 3, but all of those are just old cases with one more dose. In 6 that grew an oxide or a nitride, it grew no metal, but nothing else either. For 7 precursors, its temperatures of decomposition were a mean 219 K from the published ones (42% of the absolute temperature; +162 K with its sign), or 120 K (23%; +40 K) if their carbon can become graphite, against 85 K for guessing their median. Many of the published ones are only upper bounds, and one is disputed. On the old cases, which are no test of the changes, it grew the metal in 19 of the 24 that did (RPBE in 4, and rev-vdW-DF2 in 2 if every adsorbate crowds every other), and wrongly in 3 of the 11 that didn't. It was off by 78 K (16%; +58 K) in 18 lowest reported temperatures of growth, against 47 K for guessing, and by 267 K (50%; +255 K) in 8 of decomposition, or 126 K (24%; +37 K) with graphite, against 86 K. Temperatures outside 50 to 650 °C count as those ends, and without graphite 9 of the 15 precursors didn't decompose below 650 °C. Most of the processes that grew the metal burn the ligands of Ru, Rh or Ir, and none confirms the model's growth from a chloride, or of a silicide or an aluminide. The model also missed our pass mark on published processes for Co, Cu, Ni, Pt, W and four nitrides, with no silicide or aluminide among them. They were listed beforehand, but the model was then changed after runs on closely related cycles, and a few weren't calculated. In rev-vdW-DF2 it grew the metal in 13 of 15 that did (7 if every adsorbate crowds every other, and 4 in RPBE), though two of those were only a Cu precursor's own decomposition. The count stayed at 13 until more of nitrogen's steps were added, which made it 14, but that came after these results had been seen, so the gain is no test. It grew the metal in just 2 of 12 more that had been set aside as poorer tests. It grew a conducting nitride in 2 of 10 that did, and only from 450 °C. Of 28 that gave an oxide, another nitride or nothing, it wrongly grew the conductor in 11 (4 with that crowding), and nothing in 14. With O₂ or O₃ as the only co-reactant, all 12 processes of Co, Cu, Ni and W really gave oxides, but it gave the metal in 7. It was off by a mean 122 K (23% of the absolute temperature; +89 K with its sign) in 11 lowest reported temperatures of growth, most of all on the nitrides, against 79 K for guessing their median. In 11 temperatures of decomposition, many only bounds and none on Cu or Ni, it was off by 264 K (51%; +264 K), or 135 K (26%; +84 K) with graphite, against 66 K. Those figures count as 650 °C the 2 that didn't grow below that, and the 7 that didn't decompose (1 with graphite)."], "members": [{"member": "Ni(CH2CHCH2)2", "note": "Perhaps lower in rev-vdW-DF2, r²SCAN+rVV10, optB88-vdW and RPBE. With shared crowding, 548 K. Any metal from the precursor by itself grows at this compound face's rates, though it would soon cover the face, so such growth may be false. The precursor's carbon has no sink in the model's main runs, so any that stays shuts the face, and limits the growth by assumption. A lack of deposition by the precursor alone, or a window's upper end, is therefore no sign that it's stable. In the other limit, if its carbon can also become graphite with no barrier, which may be too easy, the precursor alone first goes on depositing at 325 °C in rev-vdW-DF2. Only bare C atoms and chains become graphite, so any other fragments can jam the face, and delay that by over 100 K.", "rev-vdW-DF2": 323.0, "r²SCAN+rVV10": 323.0, "optB88-vdW": 323.0, "RPBE": 323.0}, {"member": "Ni(CH2CHCH2)Cp", "note": "Perhaps lower in rev-vdW-DF2, r²SCAN+rVV10 and optB88-vdW. With shared crowding, 473 K. The precursor's carbon has no sink in the model's main runs, so any that stays shuts the face, and limits the growth by assumption. A lack of deposition by the precursor alone, or a window's upper end, is therefore no sign that it's stable. In the other limit, if its carbon can also become graphite with no barrier, which may be too easy, the precursor alone still stops up to 650 °C in rev-vdW-DF2. Other residues, or fragments that don't reach bare C, can still shut the face, so that is no sign of stability either.", "rev-vdW-DF2": 323.0, "r²SCAN+rVV10": 323.0, "optB88-vdW": 323.0, "RPBE": 448.0}, {"member": "Ni(CO)4", "note": "None up to 923 K in rev-vdW-DF2, r²SCAN+rVV10, optB88-vdW and RPBE. Any metal from the precursor by itself grows at this compound face's rates, though it would soon cover the face, so such growth may be false. The precursor's carbon has no sink in the model's main runs, so any that stays shuts the face, and limits the growth by assumption. A lack of deposition by the precursor alone, or a window's upper end, is therefore no sign that it's stable. In the other limit, if its carbon can also become graphite with no barrier, which may be too easy, the precursor alone first goes on depositing at 250 °C in rev-vdW-DF2. Only bare C atoms and chains become graphite, so any other fragments can jam the face, and delay that by over 100 K."}, {"member": "Ni(EtCp)2", "note": "None up to 923 K in RPBE. Perhaps lower in rev-vdW-DF2, r²SCAN+rVV10 and optB88-vdW. Any metal from the precursor by itself grows at this compound face's rates, though it would soon cover the face, so such growth may be false. The precursor's carbon has no sink in the model's main runs, so any that stays shuts the face, and limits the growth by assumption. A lack of deposition by the precursor alone, or a window's upper end, is therefore no sign that it's stable. In the other limit, if its carbon can also become graphite with no barrier, which may be too easy, the precursor alone first goes on depositing at 325 °C in rev-vdW-DF2. Only bare C atoms and chains become graphite, so any other fragments can jam the face, and delay that by over 100 K.", "rev-vdW-DF2": 323.0, "r²SCAN+rVV10": 323.0, "optB88-vdW": 323.0}, {"member": "Ni(Me-amd)2", "note": "Perhaps lower in rev-vdW-DF2, r²SCAN+rVV10, optB88-vdW and RPBE. Any metal from the precursor by itself grows at this compound face's rates, though it would soon cover the face, so such growth may be false. As the precursor lands, a ligand already lets go of much of its hold on the metal, so its binding includes that, and its first barriers aren't those of the whole molecule. Whether a search finds such a form is partly chance, and can make similar precursors' binding differ by over 2 eV. The precursor's carbon has no sink in the model's main runs, so any that stays shuts the face, and limits the growth by assumption. A lack of deposition by the precursor alone, or a window's upper end, is therefore no sign that it's stable. In the other limit, if its carbon can also become graphite with no barrier, which may be too easy, the precursor alone first goes on depositing at 150 °C in rev-vdW-DF2. Only bare C atoms and chains become graphite, so any other fragments can jam the face, and delay that by over 100 K.", "rev-vdW-DF2": 323.0, "r²SCAN+rVV10": 323.0, "optB88-vdW": 323.0, "RPBE": 323.0}, {"member": "Ni(acac)2", "note": "None up to 923 K in RPBE. Perhaps lower in rev-vdW-DF2, r²SCAN+rVV10 and optB88-vdW. Any metal from the precursor by itself grows at this compound face's rates, though it would soon cover the face, so such growth may be false. The precursor's carbon has no sink in the model's main runs, so any that stays shuts the face, and limits the growth by assumption. A lack of deposition by the precursor alone, or a window's upper end, is therefore no sign that it's stable. In the other limit, if its carbon can also become graphite with no barrier, which may be too easy, the precursor alone still stops up to 650 °C in rev-vdW-DF2. Other residues, or fragments that don't reach bare C, can still shut the face, so that is no sign of stability either. Near or below the simulated amounts of O*, DFT's layers rebuild the face or react, so their saturation is unsure, and a real face may go on reacting.", "rev-vdW-DF2": 323.0, "r²SCAN+rVV10": 323.0, "optB88-vdW": 323.0}, {"member": "Ni(dmap)2", "note": "Perhaps lower in rev-vdW-DF2, r²SCAN+rVV10 and optB88-vdW. With shared crowding, 448 K. As the precursor lands, a ligand already lets go of much of its hold on the metal, so its binding includes that, and its first barriers aren't those of the whole molecule. Whether a search finds such a form is partly chance, and can make similar precursors' binding differ by over 2 eV. The precursor's carbon has no sink in the model's main runs, so any that stays shuts the face, and limits the growth by assumption. A lack of deposition by the precursor alone, or a window's upper end, is therefore no sign that it's stable. In the other limit, if its carbon can also become graphite with no barrier, which may be too easy, the precursor alone still stops up to 650 °C in rev-vdW-DF2. Other residues, or fragments that don't reach bare C, can still shut the face, so that is no sign of stability either. Near or below the simulated amounts of O*, DFT's layers rebuild the face or react, so their saturation is unsure, and a real face may go on reacting.", "rev-vdW-DF2": 323.0, "r²SCAN+rVV10": 323.0, "optB88-vdW": 323.0}, {"member": "Ni(iPr-amd)2", "note": "None up to 923 K in RPBE. Perhaps lower in rev-vdW-DF2, r²SCAN+rVV10 and optB88-vdW. Any metal from the precursor by itself grows at this compound face's rates, though it would soon cover the face, so such growth may be false. At 550 to 600 °C in optB88-vdW the deposit rises in step with the precursor's dose, though the precursor alone deposits almost nothing. That run has only the shared steps, and may crowd the precursor's own O, N or Si differently, so either result may be false. As the precursor lands, a ligand already lets go of much of its hold on the metal, so its binding includes that, and its first barriers aren't those of the whole molecule. Whether a search finds such a form is partly chance, and can make similar precursors' binding differ by over 2 eV. The precursor's carbon has no sink in the model's main runs, so any that stays shuts the face, and limits the growth by assumption. A lack of deposition by the precursor alone, or a window's upper end, is therefore no sign that it's stable. In the other limit, if its carbon can also become graphite with no barrier, which may be too easy, the precursor alone first goes on depositing at 375 °C in rev-vdW-DF2. Only bare C atoms and chains become graphite, so any other fragments can jam the face, and delay that by over 100 K.", "rev-vdW-DF2": 323.0, "r²SCAN+rVV10": 323.0, "optB88-vdW": 323.0}, {"member": "Ni(iPr-dad)2", "note": "None up to 923 K in RPBE. Perhaps lower in rev-vdW-DF2, r²SCAN+rVV10 and optB88-vdW. Any metal from the precursor by itself grows at this compound face's rates, though it would soon cover the face, so such growth may be false. The precursor's carbon has no sink in the model's main runs, so any that stays shuts the face, and limits the growth by assumption. A lack of deposition by the precursor alone, or a window's upper end, is therefore no sign that it's stable. In the other limit, if its carbon can also become graphite with no barrier, which may be too easy, the precursor alone first goes on depositing at 375 °C in rev-vdW-DF2. Only bare C atoms and chains become graphite, so any other fragments can jam the face, and delay that by over 100 K.", "rev-vdW-DF2": 323.0, "r²SCAN+rVV10": 323.0, "optB88-vdW": 323.0}, {"member": "Ni(tmeda)Cl2", "note": "None up to 923 K in rev-vdW-DF2, r²SCAN+rVV10, optB88-vdW and RPBE. Any metal from the precursor by itself grows at this compound face's rates, though it would soon cover the face, so such growth may be false. The precursor's carbon has no sink in the model's main runs, so any that stays shuts the face, and limits the growth by assumption. A lack of deposition by the precursor alone, or a window's upper end, is therefore no sign that it's stable. In the other limit, if its carbon can also become graphite with no barrier, which may be too easy, the precursor alone first goes on depositing at 650 °C in rev-vdW-DF2. Only bare C atoms and chains become graphite, so any other fragments can jam the face, and delay that by over 100 K. Each functional takes free Ni(tmeda)Cl2 at its own lowest spin, with 0 unpaired electrons in rev-vdW-DF2, but 2 in r²SCAN+rVV10 and 2 in RPBE. On the face they all began from rev-vdW-DF2's spin, so one that favours another may bind it too weakly, by up to several tenths of an eV."}, {"member": "NiCp(NO)", "note": "With shared crowding, 548 K. The precursor's carbon has no sink in the model's main runs, so any that stays shuts the face, and limits the growth by assumption. A lack of deposition by the precursor alone, or a window's upper end, is therefore no sign that it's stable. In the other limit, if its carbon can also become graphite with no barrier, which may be too easy, the precursor alone still stops up to 650 °C in rev-vdW-DF2. Other residues, or fragments that don't reach bare C, can still shut the face, so that is no sign of stability either. Near or below the simulated amounts of N* and O*, DFT's layers rebuild the face or react, so their saturation is unsure, and a real face may go on reacting.", "rev-vdW-DF2": 373.0, "r²SCAN+rVV10": 373.0, "optB88-vdW": 373.0, "RPBE": 448.0}, {"member": "NiCp2", "note": "None up to 923 K in RPBE. Perhaps lower in rev-vdW-DF2, r²SCAN+rVV10 and optB88-vdW. The precursor's carbon has no sink in the model's main runs, so any that stays shuts the face, and limits the growth by assumption. A lack of deposition by the precursor alone, or a window's upper end, is therefore no sign that it's stable. In the other limit, if its carbon can also become graphite with no barrier, which may be too easy, the precursor alone first goes on depositing at 525 °C in rev-vdW-DF2. Only bare C atoms and chains become graphite, so any other fragments can jam the face, and delay that by over 100 K.", "rev-vdW-DF2": 323.0, "r²SCAN+rVV10": 323.0, "optB88-vdW": 323.0}]}, {"quantity": "the lowest temperature at which the precursor by itself goes on depositing if its carbon can also become graphite with no barrier, in K", "methods_and_checks": ["Our own mean-field simulations of thermal ALD on one face of the film, every 25 °C from 50 to 650 °C, with rate constants from plane-wave DFT: rev-vdW-DF2's structures and vibrations, and each functional's single points. Doses are 10 Pa of the precursor for 2 s and 100 Pa of each co-reactant for 10 s. optB88-vdW is close kin to rev-vdW-DF2, and RPBE has no dispersion, which can give a molecule a false barrier to landing. The model has only the film's own surface and buries free carbon only where a quantity says so, so it can miss the decomposition that ends a real window. It assumes that by-products never return, so that an uphill cycle can run, that a dose of Si or B limits itself, and that just one layer of a compound film can react in a cycle, and mixes freely. It also assumes that H and a co-reactant's own species don't crowd the precursor's, though in DFT's layers they do. Many windows rest on that, so a note gives rev-vdW-DF2's value with shared crowding where it differs. Each cycle has its own list of steps, whose choice can change a carbon-bearing precursor's growth hundreds of times, and decide whether there is any. A full layer can jam, since a step's products need their whole size in it, which can give a false lack of growth. Growth can be very sensitive to those sizes: making one residue 7% smaller cut one cycle's a hundredfold, and giving fragments that differ only in H their own sizes, in place of one, moved some onsets by over 200 K, in several functionals alike. Growth counts as the film's where it's near its composition, the precursor doesn't go on depositing with its residues, and no one foreign solid stays favoured, with over one atom a nm² of its foreign elements on the face, through all the doses (in unlimited growth, the precursor's) of the last cycle, or of most of the last ones where they swing. One usually is after some dose, so a real film may be impure. Growth doesn't count as self-limited where a longer dose of the precursor, or of a co-reactant with Al or Zn, was found to raise the deposit steeply, to several layers. All four functionals put every checked deposition from a halide, a carbonyl or RuO4 too far uphill, by about half of its enthalpy's mean size, so a lack of growth, or etching, may be false even where they agree. This model missed our pass mark against published processes (70% of each outcome right, and temperatures within 50 K, better than guessing their median and 75% in order). So did an earlier version, whose cases guided its changes. It ran at its own doses, on flat faces, and is fitted to no case, but wasn't built blind to any. Growth counted, self-limited or not, at any temperature that the paper tried, unless one foreign solid stayed favoured. The figures are rev-vdW-DF2's. Its new cases are too few for a pass. Of 6 processes that grew the metal, it grew it in 3, but all of those are just old cases with one more dose. In 6 that grew an oxide or a nitride, it grew no metal, but nothing else either. For 7 precursors, its temperatures of decomposition were a mean 219 K from the published ones (42% of the absolute temperature; +162 K with its sign), or 120 K (23%; +40 K) if their carbon can become graphite, against 85 K for guessing their median. Many of the published ones are only upper bounds, and one is disputed. On the old cases, which are no test of the changes, it grew the metal in 19 of the 24 that did (RPBE in 4, and rev-vdW-DF2 in 2 if every adsorbate crowds every other), and wrongly in 3 of the 11 that didn't. It was off by 78 K (16%; +58 K) in 18 lowest reported temperatures of growth, against 47 K for guessing, and by 267 K (50%; +255 K) in 8 of decomposition, or 126 K (24%; +37 K) with graphite, against 86 K. Temperatures outside 50 to 650 °C count as those ends, and without graphite 9 of the 15 precursors didn't decompose below 650 °C. Most of the processes that grew the metal burn the ligands of Ru, Rh or Ir, and none confirms the model's growth from a chloride, or of a silicide or an aluminide. The model also missed our pass mark on published processes for Co, Cu, Ni, Pt, W and four nitrides, with no silicide or aluminide among them. They were listed beforehand, but the model was then changed after runs on closely related cycles, and a few weren't calculated. In rev-vdW-DF2 it grew the metal in 13 of 15 that did (7 if every adsorbate crowds every other, and 4 in RPBE), though two of those were only a Cu precursor's own decomposition. The count stayed at 13 until more of nitrogen's steps were added, which made it 14, but that came after these results had been seen, so the gain is no test. It grew the metal in just 2 of 12 more that had been set aside as poorer tests. It grew a conducting nitride in 2 of 10 that did, and only from 450 °C. Of 28 that gave an oxide, another nitride or nothing, it wrongly grew the conductor in 11 (4 with that crowding), and nothing in 14. With O₂ or O₃ as the only co-reactant, all 12 processes of Co, Cu, Ni and W really gave oxides, but it gave the metal in 7. It was off by a mean 122 K (23% of the absolute temperature; +89 K with its sign) in 11 lowest reported temperatures of growth, most of all on the nitrides, against 79 K for guessing their median. In 11 temperatures of decomposition, many only bounds and none on Cu or Ni, it was off by 264 K (51%; +264 K), or 135 K (26%; +84 K) with graphite, against 66 K. Those figures count as 650 °C the 2 that didn't grow below that, and the 7 that didn't decompose (1 with graphite)."], "members": [{"member": "Ni(CH2CHCH2)2", "note": "With shared crowding, 673 K. Any metal from the precursor by itself grows at this compound face's rates, though it would soon cover the face, so such growth may be false. The precursor's carbon has no sink in the model's main runs, so any that stays shuts the face, and limits the growth by assumption. A lack of deposition by the precursor alone, or a window's upper end, is therefore no sign that it's stable. In the other limit, if its carbon can also become graphite with no barrier, which may be too easy, the precursor alone first goes on depositing at 325 °C in rev-vdW-DF2. Only bare C atoms and chains become graphite, so any other fragments can jam the face, and delay that by over 100 K.", "RPBE": 623.0}, {"member": "Ni(CH2CHCH2)Cp", "note": "No temperature can be given in rev-vdW-DF2, r²SCAN+rVV10 and optB88-vdW. With shared crowding, 923 K. The precursor's carbon has no sink in the model's main runs, so any that stays shuts the face, and limits the growth by assumption. A lack of deposition by the precursor alone, or a window's upper end, is therefore no sign that it's stable. In the other limit, if its carbon can also become graphite with no barrier, which may be too easy, the precursor alone still stops up to 650 °C in rev-vdW-DF2. Other residues, or fragments that don't reach bare C, can still shut the face, so that is no sign of stability either.", "RPBE": 923.0}, {"member": "Ni(CO)4", "note": "No temperature can be given in RPBE. Any metal from the precursor by itself grows at this compound face's rates, though it would soon cover the face, so such growth may be false. The precursor's carbon has no sink in the model's main runs, so any that stays shuts the face, and limits the growth by assumption. A lack of deposition by the precursor alone, or a window's upper end, is therefore no sign that it's stable. In the other limit, if its carbon can also become graphite with no barrier, which may be too easy, the precursor alone first goes on depositing at 250 °C in rev-vdW-DF2. Only bare C atoms and chains become graphite, so any other fragments can jam the face, and delay that by over 100 K.", "rev-vdW-DF2": 523.0, "r²SCAN+rVV10": 548.0, "optB88-vdW": 548.0}, {"member": "Ni(EtCp)2", "note": "No temperature can be given in RPBE. With shared crowding, none. Any metal from the precursor by itself grows at this compound face's rates, though it would soon cover the face, so such growth may be false. The precursor's carbon has no sink in the model's main runs, so any that stays shuts the face, and limits the growth by assumption. A lack of deposition by the precursor alone, or a window's upper end, is therefore no sign that it's stable. In the other limit, if its carbon can also become graphite with no barrier, which may be too easy, the precursor alone first goes on depositing at 325 °C in rev-vdW-DF2. Only bare C atoms and chains become graphite, so any other fragments can jam the face, and delay that by over 100 K.", "r²SCAN+rVV10": 698.0, "optB88-vdW": 573.0}, {"member": "Ni(Me-amd)2", "note": "With shared crowding, 448 K. Any metal from the precursor by itself grows at this compound face's rates, though it would soon cover the face, so such growth may be false. As the precursor lands, a ligand already lets go of much of its hold on the metal, so its binding includes that, and its first barriers aren't those of the whole molecule. Whether a search finds such a form is partly chance, and can make similar precursors' binding differ by over 2 eV. The precursor's carbon has no sink in the model's main runs, so any that stays shuts the face, and limits the growth by assumption. A lack of deposition by the precursor alone, or a window's upper end, is therefore no sign that it's stable. In the other limit, if its carbon can also become graphite with no barrier, which may be too easy, the precursor alone first goes on depositing at 150 °C in rev-vdW-DF2. Only bare C atoms and chains become graphite, so any other fragments can jam the face, and delay that by over 100 K.", "rev-vdW-DF2": 423.0, "r²SCAN+rVV10": 423.0, "optB88-vdW": 448.0, "RPBE": 523.0}, {"member": "Ni(acac)2", "note": "No temperature can be given in rev-vdW-DF2, r²SCAN+rVV10, optB88-vdW and RPBE. Any metal from the precursor by itself grows at this compound face's rates, though it would soon cover the face, so such growth may be false. The precursor's carbon has no sink in the model's main runs, so any that stays shuts the face, and limits the growth by assumption. A lack of deposition by the precursor alone, or a window's upper end, is therefore no sign that it's stable. In the other limit, if its carbon can also become graphite with no barrier, which may be too easy, the precursor alone still stops up to 650 °C in rev-vdW-DF2. Other residues, or fragments that don't reach bare C, can still shut the face, so that is no sign of stability either. Near or below the simulated amounts of O*, DFT's layers rebuild the face or react, so their saturation is unsure, and a real face may go on reacting."}, {"member": "Ni(dmap)2", "note": "No temperature can be given in rev-vdW-DF2, r²SCAN+rVV10, optB88-vdW and RPBE. As the precursor lands, a ligand already lets go of much of its hold on the metal, so its binding includes that, and its first barriers aren't those of the whole molecule. Whether a search finds such a form is partly chance, and can make similar precursors' binding differ by over 2 eV. The precursor's carbon has no sink in the model's main runs, so any that stays shuts the face, and limits the growth by assumption. A lack of deposition by the precursor alone, or a window's upper end, is therefore no sign that it's stable. In the other limit, if its carbon can also become graphite with no barrier, which may be too easy, the precursor alone still stops up to 650 °C in rev-vdW-DF2. Other residues, or fragments that don't reach bare C, can still shut the face, so that is no sign of stability either. Near or below the simulated amounts of O*, DFT's layers rebuild the face or react, so their saturation is unsure, and a real face may go on reacting."}, {"member": "Ni(iPr-amd)2", "note": "No temperature can be given in RPBE. Any metal from the precursor by itself grows at this compound face's rates, though it would soon cover the face, so such growth may be false. At 550 to 600 °C in optB88-vdW the deposit rises in step with the precursor's dose, though the precursor alone deposits almost nothing. That run has only the shared steps, and may crowd the precursor's own O, N or Si differently, so either result may be false. As the precursor lands, a ligand already lets go of much of its hold on the metal, so its binding includes that, and its first barriers aren't those of the whole molecule. Whether a search finds such a form is partly chance, and can make similar precursors' binding differ by over 2 eV. The precursor's carbon has no sink in the model's main runs, so any that stays shuts the face, and limits the growth by assumption. A lack of deposition by the precursor alone, or a window's upper end, is therefore no sign that it's stable. In the other limit, if its carbon can also become graphite with no barrier, which may be too easy, the precursor alone first goes on depositing at 375 °C in rev-vdW-DF2. Only bare C atoms and chains become graphite, so any other fragments can jam the face, and delay that by over 100 K.", "rev-vdW-DF2": 648.0, "r²SCAN+rVV10": 698.0, "optB88-vdW": 673.0}, {"member": "Ni(iPr-dad)2", "note": "No temperature can be given in RPBE. With shared crowding, none. Any metal from the precursor by itself grows at this compound face's rates, though it would soon cover the face, so such growth may be false. The precursor's carbon has no sink in the model's main runs, so any that stays shuts the face, and limits the growth by assumption. A lack of deposition by the precursor alone, or a window's upper end, is therefore no sign that it's stable. In the other limit, if its carbon can also become graphite with no barrier, which may be too easy, the precursor alone first goes on depositing at 375 °C in rev-vdW-DF2. Only bare C atoms and chains become graphite, so any other fragments can jam the face, and delay that by over 100 K.", "rev-vdW-DF2": 648.0, "r²SCAN+rVV10": 698.0, "optB88-vdW": 673.0}, {"member": "Ni(tmeda)Cl2", "note": "No temperature can be given in r²SCAN+rVV10. With shared crowding, 898 K. Any metal from the precursor by itself grows at this compound face's rates, though it would soon cover the face, so such growth may be false. The precursor's carbon has no sink in the model's main runs, so any that stays shuts the face, and limits the growth by assumption. A lack of deposition by the precursor alone, or a window's upper end, is therefore no sign that it's stable. In the other limit, if its carbon can also become graphite with no barrier, which may be too easy, the precursor alone first goes on depositing at 650 °C in rev-vdW-DF2. Only bare C atoms and chains become graphite, so any other fragments can jam the face, and delay that by over 100 K. Each functional takes free Ni(tmeda)Cl2 at its own lowest spin, with 0 unpaired electrons in rev-vdW-DF2, but 2 in r²SCAN+rVV10 and 2 in RPBE. On the face they all began from rev-vdW-DF2's spin, so one that favours another may bind it too weakly, by up to several tenths of an eV.", "rev-vdW-DF2": 923.0, "optB88-vdW": 898.0, "RPBE": 848.0}, {"member": "NiCp(NO)", "note": "No temperature can be given in rev-vdW-DF2, r²SCAN+rVV10, optB88-vdW and RPBE. With shared crowding, 798 K. The precursor's carbon has no sink in the model's main runs, so any that stays shuts the face, and limits the growth by assumption. A lack of deposition by the precursor alone, or a window's upper end, is therefore no sign that it's stable. In the other limit, if its carbon can also become graphite with no barrier, which may be too easy, the precursor alone still stops up to 650 °C in rev-vdW-DF2. Other residues, or fragments that don't reach bare C, can still shut the face, so that is no sign of stability either. Near or below the simulated amounts of N* and O*, DFT's layers rebuild the face or react, so their saturation is unsure, and a real face may go on reacting."}, {"member": "NiCp2", "note": "No temperature can be given in RPBE. With shared crowding, 823 K. The precursor's carbon has no sink in the model's main runs, so any that stays shuts the face, and limits the growth by assumption. A lack of deposition by the precursor alone, or a window's upper end, is therefore no sign that it's stable. In the other limit, if its carbon can also become graphite with no barrier, which may be too easy, the precursor alone first goes on depositing at 525 °C in rev-vdW-DF2. Only bare C atoms and chains become graphite, so any other fragments can jam the face, and delay that by over 100 K.", "rev-vdW-DF2": 798.0, "r²SCAN+rVV10": 773.0, "optB88-vdW": 773.0}]}, {"quantity": "the width of the film's window of self-limited growth up to 400 °C, in K (25 for each temperature in it)", "methods_and_checks": ["Our own mean-field simulations of thermal ALD on one face of the film, every 25 °C from 50 to 650 °C, with rate constants from plane-wave DFT: rev-vdW-DF2's structures and vibrations, and each functional's single points. Doses are 10 Pa of the precursor for 2 s and 100 Pa of each co-reactant for 10 s. optB88-vdW is close kin to rev-vdW-DF2, and RPBE has no dispersion, which can give a molecule a false barrier to landing. The model has only the film's own surface and buries free carbon only where a quantity says so, so it can miss the decomposition that ends a real window. It assumes that by-products never return, so that an uphill cycle can run, that a dose of Si or B limits itself, and that just one layer of a compound film can react in a cycle, and mixes freely. It also assumes that H and a co-reactant's own species don't crowd the precursor's, though in DFT's layers they do. Many windows rest on that, so a note gives rev-vdW-DF2's value with shared crowding where it differs. Each cycle has its own list of steps, whose choice can change a carbon-bearing precursor's growth hundreds of times, and decide whether there is any. A full layer can jam, since a step's products need their whole size in it, which can give a false lack of growth. Growth can be very sensitive to those sizes: making one residue 7% smaller cut one cycle's a hundredfold, and giving fragments that differ only in H their own sizes, in place of one, moved some onsets by over 200 K, in several functionals alike. Growth counts as the film's where it's near its composition, the precursor doesn't go on depositing with its residues, and no one foreign solid stays favoured, with over one atom a nm² of its foreign elements on the face, through all the doses (in unlimited growth, the precursor's) of the last cycle, or of most of the last ones where they swing. One usually is after some dose, so a real film may be impure. Growth doesn't count as self-limited where a longer dose of the precursor, or of a co-reactant with Al or Zn, was found to raise the deposit steeply, to several layers. All four functionals put every checked deposition from a halide, a carbonyl or RuO4 too far uphill, by about half of its enthalpy's mean size, so a lack of growth, or etching, may be false even where they agree. This model missed our pass mark against published processes (70% of each outcome right, and temperatures within 50 K, better than guessing their median and 75% in order). So did an earlier version, whose cases guided its changes. It ran at its own doses, on flat faces, and is fitted to no case, but wasn't built blind to any. Growth counted, self-limited or not, at any temperature that the paper tried, unless one foreign solid stayed favoured. The figures are rev-vdW-DF2's. Its new cases are too few for a pass. Of 6 processes that grew the metal, it grew it in 3, but all of those are just old cases with one more dose. In 6 that grew an oxide or a nitride, it grew no metal, but nothing else either. For 7 precursors, its temperatures of decomposition were a mean 219 K from the published ones (42% of the absolute temperature; +162 K with its sign), or 120 K (23%; +40 K) if their carbon can become graphite, against 85 K for guessing their median. Many of the published ones are only upper bounds, and one is disputed. On the old cases, which are no test of the changes, it grew the metal in 19 of the 24 that did (RPBE in 4, and rev-vdW-DF2 in 2 if every adsorbate crowds every other), and wrongly in 3 of the 11 that didn't. It was off by 78 K (16%; +58 K) in 18 lowest reported temperatures of growth, against 47 K for guessing, and by 267 K (50%; +255 K) in 8 of decomposition, or 126 K (24%; +37 K) with graphite, against 86 K. Temperatures outside 50 to 650 °C count as those ends, and without graphite 9 of the 15 precursors didn't decompose below 650 °C. Most of the processes that grew the metal burn the ligands of Ru, Rh or Ir, and none confirms the model's growth from a chloride, or of a silicide or an aluminide. The model also missed our pass mark on published processes for Co, Cu, Ni, Pt, W and four nitrides, with no silicide or aluminide among them. They were listed beforehand, but the model was then changed after runs on closely related cycles, and a few weren't calculated. In rev-vdW-DF2 it grew the metal in 13 of 15 that did (7 if every adsorbate crowds every other, and 4 in RPBE), though two of those were only a Cu precursor's own decomposition. The count stayed at 13 until more of nitrogen's steps were added, which made it 14, but that came after these results had been seen, so the gain is no test. It grew the metal in just 2 of 12 more that had been set aside as poorer tests. It grew a conducting nitride in 2 of 10 that did, and only from 450 °C. Of 28 that gave an oxide, another nitride or nothing, it wrongly grew the conductor in 11 (4 with that crowding), and nothing in 14. With O₂ or O₃ as the only co-reactant, all 12 processes of Co, Cu, Ni and W really gave oxides, but it gave the metal in 7. It was off by a mean 122 K (23% of the absolute temperature; +89 K with its sign) in 11 lowest reported temperatures of growth, most of all on the nitrides, against 79 K for guessing their median. In 11 temperatures of decomposition, many only bounds and none on Cu or Ni, it was off by 264 K (51%; +264 K), or 135 K (26%; +84 K) with graphite, against 66 K. Those figures count as 650 °C the 2 that didn't grow below that, and the 7 that didn't decompose (1 with graphite)."], "members": [{"member": "Ni(CH2CHCH2)2", "note": "Any metal from the precursor by itself grows at this compound face's rates, though it would soon cover the face, so such growth may be false. The precursor's carbon has no sink in the model's main runs, so any that stays shuts the face, and limits the growth by assumption. A lack of deposition by the precursor alone, or a window's upper end, is therefore no sign that it's stable. In the other limit, if its carbon can also become graphite with no barrier, which may be too easy, the precursor alone first goes on depositing at 325 °C in rev-vdW-DF2. Only bare C atoms and chains become graphite, so any other fragments can jam the face, and delay that by over 100 K. At 275 °C in RPBE, where no growth is given, Ni starts to deposit within 200 more cycles, though perhaps not as the pure film. A functional was run so long at one temperature at most, so growth may start late at others too.", "rev-vdW-DF2": 0.0, "r²SCAN+rVV10": 0.0, "optB88-vdW": 0.0, "RPBE": 0.0}, {"member": "Ni(CH2CHCH2)Cp", "note": "The precursor's carbon has no sink in the model's main runs, so any that stays shuts the face, and limits the growth by assumption. A lack of deposition by the precursor alone, or a window's upper end, is therefore no sign that it's stable. In the other limit, if its carbon can also become graphite with no barrier, which may be too easy, the precursor alone still stops up to 650 °C in rev-vdW-DF2. Other residues, or fragments that don't reach bare C, can still shut the face, so that is no sign of stability either. ", "rev-vdW-DF2": 0.0, "r²SCAN+rVV10": 0.0, "optB88-vdW": 0.0, "RPBE": 0.0}, {"member": "Ni(CO)4", "note": "Any metal from the precursor by itself grows at this compound face's rates, though it would soon cover the face, so such growth may be false. The precursor's carbon has no sink in the model's main runs, so any that stays shuts the face, and limits the growth by assumption. A lack of deposition by the precursor alone, or a window's upper end, is therefore no sign that it's stable. In the other limit, if its carbon can also become graphite with no barrier, which may be too easy, the precursor alone first goes on depositing at 250 °C in rev-vdW-DF2. Only bare C atoms and chains become graphite, so any other fragments can jam the face, and delay that by over 100 K.", "rev-vdW-DF2": 0.0, "r²SCAN+rVV10": 0.0, "optB88-vdW": 0.0, "RPBE": 0.0}, {"member": "Ni(EtCp)2", "note": "Any metal from the precursor by itself grows at this compound face's rates, though it would soon cover the face, so such growth may be false. The precursor's carbon has no sink in the model's main runs, so any that stays shuts the face, and limits the growth by assumption. A lack of deposition by the precursor alone, or a window's upper end, is therefore no sign that it's stable. In the other limit, if its carbon can also become graphite with no barrier, which may be too easy, the precursor alone first goes on depositing at 325 °C in rev-vdW-DF2. Only bare C atoms and chains become graphite, so any other fragments can jam the face, and delay that by over 100 K.", "rev-vdW-DF2": 0.0, "r²SCAN+rVV10": 0.0, "optB88-vdW": 0.0, "RPBE": 0.0}, {"member": "Ni(Me-amd)2", "note": "Any metal from the precursor by itself grows at this compound face's rates, though it would soon cover the face, so such growth may be false. As the precursor lands, a ligand already lets go of much of its hold on the metal, so its binding includes that, and its first barriers aren't those of the whole molecule. Whether a search finds such a form is partly chance, and can make similar precursors' binding differ by over 2 eV. The precursor's carbon has no sink in the model's main runs, so any that stays shuts the face, and limits the growth by assumption. A lack of deposition by the precursor alone, or a window's upper end, is therefore no sign that it's stable. In the other limit, if its carbon can also become graphite with no barrier, which may be too easy, the precursor alone first goes on depositing at 150 °C in rev-vdW-DF2. Only bare C atoms and chains become graphite, so any other fragments can jam the face, and delay that by over 100 K.", "rev-vdW-DF2": 0.0, "r²SCAN+rVV10": 0.0, "optB88-vdW": 0.0, "RPBE": 0.0}, {"member": "Ni(PF3)4", "rev-vdW-DF2": 0.0, "r²SCAN+rVV10": 0.0, "optB88-vdW": 0.0, "RPBE": 0.0}, {"member": "Ni(acac)2", "note": "Any metal from the precursor by itself grows at this compound face's rates, though it would soon cover the face, so such growth may be false. The precursor's carbon has no sink in the model's main runs, so any that stays shuts the face, and limits the growth by assumption. A lack of deposition by the precursor alone, or a window's upper end, is therefore no sign that it's stable. In the other limit, if its carbon can also become graphite with no barrier, which may be too easy, the precursor alone still stops up to 650 °C in rev-vdW-DF2. Other residues, or fragments that don't reach bare C, can still shut the face, so that is no sign of stability either. At 375 to 400 °C in r²SCAN+rVV10 the cycles don't settle, but swing, and their mean is given. Such swings need the model's uniform layer, and may not be real. Near or below the simulated amounts of O*, DFT's layers rebuild the face or react, so their saturation is unsure, and a real face may go on reacting.", "rev-vdW-DF2": 0.0, "r²SCAN+rVV10": 0.0, "optB88-vdW": 0.0, "RPBE": 0.0}, {"member": "Ni(dmap)2", "note": "As the precursor lands, a ligand already lets go of much of its hold on the metal, so its binding includes that, and its first barriers aren't those of the whole molecule. Whether a search finds such a form is partly chance, and can make similar precursors' binding differ by over 2 eV. The precursor's carbon has no sink in the model's main runs, so any that stays shuts the face, and limits the growth by assumption. A lack of deposition by the precursor alone, or a window's upper end, is therefore no sign that it's stable. In the other limit, if its carbon can also become graphite with no barrier, which may be too easy, the precursor alone still stops up to 650 °C in rev-vdW-DF2. Other residues, or fragments that don't reach bare C, can still shut the face, so that is no sign of stability either. Near or below the simulated amounts of O*, DFT's layers rebuild the face or react, so their saturation is unsure, and a real face may go on reacting.", "rev-vdW-DF2": 0.0, "r²SCAN+rVV10": 0.0, "optB88-vdW": 0.0, "RPBE": 0.0}, {"member": "Ni(iPr-amd)2", "note": "Any metal from the precursor by itself grows at this compound face's rates, though it would soon cover the face, so such growth may be false. At 550 to 600 °C in optB88-vdW the deposit rises in step with the precursor's dose, though the precursor alone deposits almost nothing. That run has only the shared steps, and may crowd the precursor's own O, N or Si differently, so either result may be false. As the precursor lands, a ligand already lets go of much of its hold on the metal, so its binding includes that, and its first barriers aren't those of the whole molecule. Whether a search finds such a form is partly chance, and can make similar precursors' binding differ by over 2 eV. The precursor's carbon has no sink in the model's main runs, so any that stays shuts the face, and limits the growth by assumption. A lack of deposition by the precursor alone, or a window's upper end, is therefore no sign that it's stable. In the other limit, if its carbon can also become graphite with no barrier, which may be too easy, the precursor alone first goes on depositing at 375 °C in rev-vdW-DF2. Only bare C atoms and chains become graphite, so any other fragments can jam the face, and delay that by over 100 K.", "rev-vdW-DF2": 0.0, "r²SCAN+rVV10": 0.0, "optB88-vdW": 0.0, "RPBE": 0.0}, {"member": "Ni(iPr-dad)2", "note": "Any metal from the precursor by itself grows at this compound face's rates, though it would soon cover the face, so such growth may be false. The precursor's carbon has no sink in the model's main runs, so any that stays shuts the face, and limits the growth by assumption. A lack of deposition by the precursor alone, or a window's upper end, is therefore no sign that it's stable. In the other limit, if its carbon can also become graphite with no barrier, which may be too easy, the precursor alone first goes on depositing at 375 °C in rev-vdW-DF2. Only bare C atoms and chains become graphite, so any other fragments can jam the face, and delay that by over 100 K. At 350 °C in rev-vdW-DF2; 400 °C in r²SCAN+rVV10; 350 °C in optB88-vdW, where no growth is given, Ni starts to deposit within 200 more cycles, though perhaps not as the pure film. A functional was run so long at one temperature at most, so growth may start late at others too.", "rev-vdW-DF2": 0.0, "r²SCAN+rVV10": 0.0, "optB88-vdW": 0.0, "RPBE": 0.0}, {"member": "Ni(tmeda)Cl2", "note": "Any metal from the precursor by itself grows at this compound face's rates, though it would soon cover the face, so such growth may be false. The precursor's carbon has no sink in the model's main runs, so any that stays shuts the face, and limits the growth by assumption. A lack of deposition by the precursor alone, or a window's upper end, is therefore no sign that it's stable. In the other limit, if its carbon can also become graphite with no barrier, which may be too easy, the precursor alone first goes on depositing at 650 °C in rev-vdW-DF2. Only bare C atoms and chains become graphite, so any other fragments can jam the face, and delay that by over 100 K. Each functional takes free Ni(tmeda)Cl2 at its own lowest spin, with 0 unpaired electrons in rev-vdW-DF2, but 2 in r²SCAN+rVV10 and 2 in RPBE. On the face they all began from rev-vdW-DF2's spin, so one that favours another may bind it too weakly, by up to several tenths of an eV.", "rev-vdW-DF2": 0.0, "r²SCAN+rVV10": 0.0, "optB88-vdW": 0.0, "RPBE": 0.0}, {"member": "NiCl2", "note": "For this halide the functionals may err downhill. rev-vdW-DF2's enthalpy of NiCl2(g) → Ni(s) + Cl2(g) at 25 °C is 0.29 eV, 63% under CCSD(T)'s 0.78 (which uses the metal's measured sublimation), and optB88-vdW's is near it. So their growth, above all by the precursor alone, may be false or begin too cold. Any metal from the precursor by itself grows at this compound face's rates, though it would soon cover the face, so such growth may be false. In rev-vdW-DF2 NiCl2's dose is over 10,000 times its vapour pressure at 50 to 275 °C, so it would probably just condense there. The model doesn't let it, so any growth there may be false. ", "rev-vdW-DF2": 0.0, "r²SCAN+rVV10": 0.0, "optB88-vdW": 0.0, "RPBE": 0.0}, {"member": "NiCp(NO)", "note": "The precursor's carbon has no sink in the model's main runs, so any that stays shuts the face, and limits the growth by assumption. A lack of deposition by the precursor alone, or a window's upper end, is therefore no sign that it's stable. In the other limit, if its carbon can also become graphite with no barrier, which may be too easy, the precursor alone still stops up to 650 °C in rev-vdW-DF2. Other residues, or fragments that don't reach bare C, can still shut the face, so that is no sign of stability either. Near or below the simulated amounts of N* and O*, DFT's layers rebuild the face or react, so their saturation is unsure, and a real face may go on reacting.", "rev-vdW-DF2": 0.0, "r²SCAN+rVV10": 0.0, "optB88-vdW": 0.0, "RPBE": 0.0}, {"member": "NiCp2", "note": "The precursor's carbon has no sink in the model's main runs, so any that stays shuts the face, and limits the growth by assumption. A lack of deposition by the precursor alone, or a window's upper end, is therefore no sign that it's stable. In the other limit, if its carbon can also become graphite with no barrier, which may be too easy, the precursor alone first goes on depositing at 525 °C in rev-vdW-DF2. Only bare C atoms and chains become graphite, so any other fragments can jam the face, and delay that by over 100 K.", "rev-vdW-DF2": 0.0, "r²SCAN+rVV10": 0.0, "optB88-vdW": 0.0, "RPBE": 0.0}], "agreement": {"margin": 25.0, "all methods but RPBE": {"on_each_member's_sign": {"agree": 0, "disagree": 0, "too_close_to_tell": 14}, "on_each_pair's_order": {"agree": 0, "disagree": 0, "too_close_to_tell": 91}}, "all methods": {"on_each_member's_sign": {"agree": 0, "disagree": 0, "too_close_to_tell": 14}, "on_each_pair's_order": {"agree": 0, "disagree": 0, "too_close_to_tell": 91}}, "r²SCAN+rVV10 against rev-vdW-DF2": {"on_each_member's_sign": {"agree": 0, "disagree": 0, "too_close_to_tell": 14}, "on_each_pair's_order": {"agree": 0, "disagree": 0, "too_close_to_tell": 91}, "mean_difference": 0.0, "mean_absolute_difference_as_percent_of_the_mean_size": null, "mean_absolute_difference_in_changes_between_members_as_percent_of_their_mean_size": null}, "optB88-vdW against rev-vdW-DF2": {"on_each_member's_sign": {"agree": 0, "disagree": 0, "too_close_to_tell": 14}, "on_each_pair's_order": {"agree": 0, "disagree": 0, "too_close_to_tell": 91}, "mean_difference": 0.0, "mean_absolute_difference_as_percent_of_the_mean_size": null, "mean_absolute_difference_in_changes_between_members_as_percent_of_their_mean_size": null}, "RPBE against rev-vdW-DF2": {"on_each_member's_sign": {"agree": 0, "disagree": 0, "too_close_to_tell": 14}, "on_each_pair's_order": {"agree": 0, "disagree": 0, "too_close_to_tell": 91}, "mean_difference": 0.0, "mean_absolute_difference_as_percent_of_the_mean_size": null, "mean_absolute_difference_in_changes_between_members_as_percent_of_their_mean_size": null}}}]}